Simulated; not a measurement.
{"formula": "Ba2BiAs2", "space_group": "Immm", "property": "plasma frequency and Fermi velocity", "method": {"name": "r²SCAN+rVV10", "program": "The DFT code and BoltzTraP2 26.3.1", "known_error": "In our tests on 28 metals, its plasma frequencies missed the measured ones by 13% in the median and were mostly too high, most of all in the magnets Fe and FeSn, at 1.7 and 2.6 times the measured."}, "notes": ["BoltzTraP2 interpolated the bands from 537 irreducible k-points. The sums over the Fermi surface are at 300 K, without spin–orbit coupling. The plasma frequency is Drude's, unscreened. All electrons are taken to have one mean free path λ, which isn't calculated. Correlations that make electrons heavier are left out."], "values": {"plasma_frequency_eV": 3.92, "rms_fermi_velocity_1e5_m_per_s": 7.32, "resistivity_times_mean_free_path_1e-16_ohm_m2": 25.4, "lowest_plasma_frequency_eV": 0.99, "highest_plasma_frequency_eV": 5.94, "resistivity_times_mean_free_path_along_best_axis_1e-16_ohm_m2": 11.8, "resistivity_times_mean_free_path_along_worst_axis_1e-16_ohm_m2": 264}, "structure": {"cell": {"a": 4.712, "b": 6.89, "c": 9.685}, "sites": [["Ba", "4i", 0, 0, 0.286], ["Bi", "2b", 0, 0.5, 0.5], ["As", "4g", 0, 0.3082, 0]], "relaxed_in": "r²SCAN+rVV10", "starting_structure": "a guess, made by putting other elements into another crystal's structure, and relaxing or resizing it with learned potentials"}, "ground_state": {"method": "r²SCAN+rVV10", "program": "dft", "energy_above_hull_meV_per_atom": 27, "magnetic_order": "none"}, "notes_on_the_results": {"notes": ["The plasma frequency is 5.94 eV along b, 3.14 along a and 0.99 along c, with a root mean square of 3.92. On their own k-mesh, these sums have 0.35 states per eV and atom at the Fermi level.", "The resistivity times λ is 11.8 × 10⁻¹⁶ Ω m² along b, 34.4 along a and 264 along c, with a harmonic mean of 25.4."]}, "run_times": {"this_property": ["r²SCAN+rVV10 single point with band energies (5 atoms, 288 k-points, bands at 98 k-points): 17 s on 4 vCPUs (AMD EPYC).", "r²SCAN+rVV10 single point with band energies, 4 runs (5 atoms, 288 k-points): from 8 s (bands at 244 k-points) to 17 s (bands at 320 k-points) on 16 vCPUs (AMD EPYC), summing to 52 s.", "BoltzTraP2, band interpolation and Boltzmann transport, 3 runs (5 atoms, 3 bands): from 7 s (98 irreducible k-points) to 9 s (537 irreducible k-points) on 4 vCPUs (AMD EPYC), summing to 24 s.", "Together these used 17 vCPU-minutes."]}}